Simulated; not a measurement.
{"material": "Fm-3m CaSe(100) on P2₁3 RuSi(100)", "family": "junctions of semiconductors and insulators", "design": {"substrate": "RuSi", "film": "CaSe", "fit": 1}, "method": "One abrupt interface between two stoichiometric slabs in vacuum, at 0 K, with the film strained to the substrate. Indices are on the axes of each space group's standard setting. Each crystal was relaxed beforehand in r²SCAN+rVV10 in VASP. The learned potential PET-MAD ranked its faces and endings, and with D3 chose the arrangement, and but for magnetic metals and some other magnets set the film's thinning and inner displacements and each slab's far face, which DFT holds as they are. r²SCAN+rVV10 in our DFT code (PAW, 480 eV, dipole correction) relaxed up to 6 Å on each side of the interface, and the same atoms of each slab alone, for up to three pairs of endings. The values are those of the pair with the highest work of separation less the cost of its two cuts, which is the potential's less what the bare slabs gain in DFT. Band edges are those of the unstrained bulk crystals in HSE06, plus any spin–orbit shift from r²SCAN in VASP, lined up by the atoms' potentials in each slab's middle, and followed to the interface along any field there.", "check_against_measurements": {"summary": "The valence offsets were compared with published measurements on 103 pairs, whatever face was measured, and the conduction offsets on 40, many of them derived from measured gaps. They were 0.91 and 0.93 eV off (root mean square). Half of the valence offsets were within 0.38 eV, but 19 missed by over 1 eV, and the worst by 3.9 eV. Sorted afterwards, those with a face that is said to be made neutral by a partly filled plane, or with a warning of a field, did no better than predicting no change, and those with a gap of over 6 eV were about 1.2 eV off. The work and the dipole are unchecked. About a fifth of the library was added after this comparison: most of its magnets, ordered alloys and semimetals, every crystal of over 24 atoms, and those with Pr, Nd or a noble gas.", "properties": {"valence offset": {"bar": "missed, with a mean error in a change of 0.92 eV, against a bar of 0.35 and 1.76 for predicting no change", "least_change_taken_as_resolved": "0.95 eV"}, "conduction offset": {"bar": "missed, with a mean error in a change of 0.70 eV, against a bar of 0.35 and 1.42 for predicting no change", "least_change_taken_as_resolved": "0.95 eV"}}}, "known_limit": "Our DFT code often warns that a k-mesh, which is shifted off Γ, lacks the crystal's symmetry. For 107 bulk crystals with that warning, the HSE06 gaps were within 0.1 eV of VASP's. Its effect on the slabs is untested.", "warnings": ["Nothing tests how far the two crystals would react in time, or whether this interface could be grown. Other faces, endings or oxygen contents can give very different values."], "caution": "Some of these results are doubtful; see the notes after them.", "substrate": {"formula": "RuSi", "space_group": "P2_13", "lattice_lengths_A": [4.701, 4.701, 4.701], "face": "(100)", "cells_in_the_ending": 1, "outer_planes_before_relaxing": "RuSi, RuSi at 1.1 Å, RuSi at 2.4 Å", "on_the_relaxed_bare_face": "each element's outermost atom lies at a depth of 0.0 Å for Ru and 0.0 Å for Si", "hse06_gap_eV": 0.7, "r2scan_rvv10_gap_without_spin_orbit_coupling_eV": 0.3, "spin_orbit_coupling_included": true, "bare_ionisation_energy_eV": 4.96, "bare_electron_affinity_eV": 4.26}, "film": {"formula": "CaSe", "space_group": "Fm-3m", "lattice_lengths_A": [5.92, 5.92, 5.92], "face": "(100)", "cells_in_the_ending": 1, "outer_planes_before_relaxing": "CaSe, CaSe at 3.0 Å", "on_the_relaxed_bare_face": "each element's outermost atom lies at a depth of 0.0 Å for Se and 0.1 Å for Ca", "note": "The lattice lengths are the unstrained crystal's, and the bare levels the strained film's.", "hse06_gap_eV": 2.85, "r2scan_rvv10_gap_without_spin_orbit_coupling_eV": 2.46, "spin_orbit_coupling_included": true, "bare_ionisation_energy_eV": 5.03, "bare_electron_affinity_eV": 2.19}, "fit": "5 cells of CaSe(100) on 4 of RuSi(100), with [031] along [010], in 88.4 Å² and 230 atoms; the film is strained by +0.4% and +0.4% in the plane and +0.1% along its normal", "values": {"valence_offset_eV": -1.12, "conduction_offset_eV": 1.03, "work_of_separation_J_per_m2": 1.09, "shortest_distance_across_A": 2.64, "interface_dipole_eV": -1.04, "alignment": "straddling (type I), with the lower conduction edge in RuSi and the higher valence edge in RuSi"}, "standard_errors": {}, "definitions": {"valence_offset_eV": "The film's valence edge less the substrate's.", "conduction_offset_eV": "The film's conduction edge less the substrate's.", "work_of_separation_J_per_m2": "The energy to part the interface into two relaxed slabs, with the film still strained.", "shortest_distance_across_A": "The shortest distance between an atom of the substrate and one of the film.", "interface_dipole_eV": "How far joining raises the film's levels against the substrate's, from where a common vacuum level puts them."}, "search": ["the learned potential PET-MAD, with D3's dispersion, relaxed 32 placings, and has a work of separation of 1.25 J/m² for this one", "RuSi ends, before relaxing and in one cell of its face, in RuSi, RuSi at 1.1 Å, RuSi at 2.4 Å", "CaSe ends, before relaxing and in one cell of its face, in CaSe, CaSe at 3.0 Å"], "other_endings": [], "bonding": "shortest distance across 2.64 Å (Se–Ru, the film's atom first); contacts within 1.17 times their covalent radii and 0.7 Å of both atoms' shortest: Se–Ru 4.5 per nm² at 2.64–2.77 Å, Ca–Si 5.7 per nm² at 2.99–3.35 Å, Ca–Ru 7.9 per nm² at 3.03–3.76 Å", "structure": {"cell_A": [[9.402, 0.0, 0.0], [0.0, 9.402, 0.0], [0.0, 0.0, 56.0]], "symbols": "Ru Si Si Ru Ru Si Si Ru Ru Si Si Ru Ru Si Si Ru Ru Si Si Ru Ru Si Si Ru Ru Si Si Ru Ru Si Si Ru Ru Si Si Ru Ru Si Si Ru Ru Si Si Ru Ru Si Si Ru Ru Si Si Ru Ru Si Si Ru Ru Si Si Ru Ru Si Si Ru Ru Si Si Ru Ru Si Si Ru Ru Si Si Ru Ru Si Si Ru Ru Si Si Ru Ru Si Si Ru Ru Si Si Ru Ru Si Si Ru Ru Si Si Ru Ru Si Si Ru Ru Si Si Ru Ru Si Si Ru Ru Si Si Ru Ru Si Si Ru Ru Si Si Ru Ru Si Si Ru Ru Si Si Ru Ru Si Si Ru Ru Si Si Ru Ru Si Si Ru Ru Si Si Ru Ru Si Si Ru Ru Si Si Ru Ru Si Si Ru Ca Se Ca Se Ca Se Ca Se Ca Se Ca Se Ca Se Ca Se Ca Se Ca Se Ca Se Ca Se Ca Se Ca Se Ca Se Ca Se Ca Se Ca Se Ca Se Ca Se Ca Se Ca Se Ca Se Ca Se Ca Se Ca Se Ca Se Ca Se Ca Se Ca Se Ca Se Ca Se Ca Se Ca Se Ca Se", "substrate_atoms": 160, "positions_from_the_learned_potential_A": [[0.49, 2.01, 6.97], [2.88, 2.8, 7.0], [0.42, 4.34, 7.69], [2.85, 0.48, 7.85], [1.84, 2.91, 9.18], [4.28, 1.94, 9.19], [1.95, 0.43, 10.06], [4.15, 4.15, 10.2], [0.55, 1.79, 11.42], [2.77, 2.77, 11.57], [0.41, 4.29, 12.39], [2.92, 0.56, 12.54], [1.79, 2.92, 13.76], [4.29, 1.94, 13.92], [1.94, 0.41, 14.74], [4.14, 4.14, 14.89], [0.56, 1.79, 16.12], [2.76, 2.76, 16.27], [0.41, 4.29, 17.09], [2.92, 0.56, 17.24], [1.79, 2.92, 18.47], [4.29, 1.94, 18.62], [1.94, 0.41, 19.44], [4.14, 4.14, 19.6], [0.56, 1.79, 20.82], [2.76, 2.76, 20.97], [0.41, 4.29, 21.79], [2.92, 0.56, 21.95], [1.79, 2.92, 23.17], [4.29, 1.94, 23.32], [1.92, 0.41, 24.13], [4.15, 4.15, 24.3], [0.54, 1.79, 25.52], [2.75, 2.79, 25.62], [0.43, 4.28, 26.55], [2.86, 0.57, 26.5], [1.9, 2.86, 27.83], [4.28, 2.1, 28.01], [1.63, 0.53, 28.56], [4.3, 4.46, 28.85], [0.49, 6.71, 6.97], [2.88, 7.5, 7.0], [0.42, 9.04, 7.69], [2.85, 5.18, 7.85], [1.84, 7.62, 9.18], [4.28, 6.64, 9.19], [1.95, 5.13, 10.06], [4.15, 8.85, 10.2], [0.55, 6.49, 11.42], [2.77, 7.47, 11.57], [0.41, 8.99, 12.39], [2.92, 5.27, 12.54], [1.79, 7.62, 13.76], [4.29, 6.64, 13.92], [1.94, 5.11, 14.74], [4.14, 8.84, 14.89], [0.56, 6.49, 16.12], [2.76, 7.46, 16.27], [0.41, 8.99, 17.09], [2.92, 5.27, 17.24], [1.79, 7.62, 18.47], [4.29, 6.64, 18.62], [1.94, 5.11, 19.44], [4.14, 8.84, 19.6], [0.56, 6.49, 20.82], [2.76, 7.46, 20.97], [0.41, 8.99, 21.79], [2.92, 5.27, 21.95], [1.79, 7.62, 23.17], [4.29, 6.64, 23.32], [1.94, 5.12, 24.14], [4.15, 8.84, 24.28], [0.56, 6.49, 25.52], [2.72, 7.52, 25.67], [0.36, 8.94, 26.51], [2.89, 5.31, 26.56], [1.81, 7.57, 27.9], [4.17, 6.79, 28.07], [1.84, 5.21, 28.73], [4.07, 9.27, 28.89], [5.19, 2.01, 6.97], [7.59, 2.8, 7.0], [5.12, 4.34, 7.69], [7.55, 0.48, 7.85], [6.54, 2.91, 9.18], [8.98, 1.94, 9.19], [6.65, 0.43, 10.06], [8.85, 4.15, 10.2], [5.25, 1.79, 11.42], [7.47, 2.77, 11.57], [5.11, 4.29, 12.39], [7.62, 0.56, 12.54], [6.49, 2.92, 13.76], [8.99, 1.94, 13.92], [6.64, 0.41, 14.74], [8.84, 4.14, 14.89], [5.27, 1.79, 16.12], [7.46, 2.76, 16.27], [5.11, 4.29, 17.09], [7.62, 0.56, 17.24], [6.49, 2.92, 18.47], [8.99, 1.94, 18.62], [6.64, 0.41, 19.44], [8.84, 4.14, 19.6], [5.27, 1.79, 20.82], [7.46, 2.76, 20.97], [5.11, 4.29, 21.79], [7.62, 0.56, 21.95], [6.49, 2.92, 23.17], [8.99, 1.94, 23.32], [6.62, 0.41, 24.13], [8.86, 4.15, 24.3], [5.24, 1.79, 25.5], [7.45, 2.77, 25.62], [5.13, 4.32, 26.54], [7.55, 0.54, 26.5], [6.56, 2.84, 27.82], [8.98, 1.93, 28.02], [6.4, 0.47, 28.56], [8.94, 4.24, 28.85], [5.19, 6.71, 6.97], [7.59, 7.5, 7.0], [5.12, 9.04, 7.69], [7.55, 5.18, 7.85], [6.54, 7.62, 9.18], [8.98, 6.64, 9.19], [6.65, 5.13, 10.06], [8.85, 8.85, 10.2], [5.25, 6.49, 11.42], [7.47, 7.47, 11.57], [5.11, 8.99, 12.39], [7.62, 5.27, 12.54], [6.49, 7.62, 13.76], [8.99, 6.64, 13.92], [6.64, 5.11, 14.74], [8.84, 8.84, 14.89], [5.27, 6.49, 16.12], [7.46, 7.46, 16.27], [5.11, 8.99, 17.09], [7.62, 5.27, 17.24], [6.49, 7.62, 18.47], [8.99, 6.64, 18.62], [6.64, 5.11, 19.44], [8.84, 8.84, 19.6], [5.27, 6.49, 20.82], [7.46, 7.46, 20.97], [5.11, 8.99, 21.79], [7.62, 5.27, 21.95], [6.49, 7.62, 23.17], [8.99, 6.64, 23.32], [6.64, 5.12, 24.14], [8.85, 8.83, 24.27], [5.26, 6.49, 25.51], [7.43, 7.5, 25.67], [5.06, 8.97, 26.53], [7.62, 5.3, 26.57], [6.44, 7.51, 27.89], [8.96, 6.65, 28.12], [6.67, 5.13, 28.75], [8.71, 9.0, 28.86], [6.64, 1.97, 48.92], [5.7, 4.79, 49.03], [5.7, 4.79, 46.07], [6.64, 1.97, 46.03], [6.64, 1.97, 43.1], [5.7, 4.79, 43.1], [5.7, 4.79, 40.14], [6.64, 1.97, 40.14], [6.64, 1.97, 37.17], [5.7, 4.79, 37.17], [5.66, 4.77, 34.22], [6.63, 1.98, 34.18], [6.65, 2.04, 31.1], [5.48, 4.72, 31.23], [8.52, 5.73, 48.92], [7.58, 8.55, 49.03], [7.58, 8.55, 46.07], [8.52, 5.73, 46.03], [8.52, 5.73, 43.1], [7.58, 8.55, 43.1], [7.58, 8.55, 40.14], [8.52, 5.73, 40.14], [8.52, 5.73, 37.17], [7.58, 8.55, 37.17], [7.6, 8.59, 34.22], [8.47, 5.75, 34.24], [8.6, 5.9, 31.28], [7.74, 8.65, 31.26], [2.88, 3.85, 48.92], [1.94, 6.67, 49.03], [1.94, 6.67, 46.07], [2.88, 3.85, 46.03], [2.88, 3.85, 43.1], [1.94, 6.67, 43.1], [1.94, 6.67, 40.14], [2.88, 3.85, 40.14], [2.88, 3.85, 37.17], [1.94, 6.67, 37.17], [1.95, 6.65, 34.25], [2.86, 3.8, 34.24], [2.72, 3.73, 31.28], [1.98, 6.66, 31.41], [4.76, 7.61, 48.92], [3.82, 1.03, 49.03], [3.82, 1.03, 46.07], [4.76, 7.61, 46.03], [4.76, 7.61, 43.1], [3.82, 1.03, 43.1], [3.82, 1.03, 40.14], [4.76, 7.61, 40.14], [4.76, 7.61, 37.17], [3.82, 1.03, 37.17], [3.86, 0.98, 34.22], [4.8, 7.59, 34.22], [4.82, 7.51, 31.22], [3.91, 0.88, 31.29], [1.0, 0.09, 48.92], [0.06, 2.91, 49.03], [0.06, 2.91, 46.07], [1.0, 0.09, 46.03], [1.0, 0.09, 43.1], [0.06, 2.91, 43.1], [0.06, 2.91, 40.14], [1.0, 0.09, 40.14], [1.0, 0.09, 37.17], [0.06, 2.91, 37.17], [0.01, 2.96, 34.2], [1.01, 0.13, 34.28], [1.12, 0.02, 31.39], [9.35, 3.07, 31.2]], "relaxed_positions_A": [[0.49, 2.01, 6.97], [2.88, 2.8, 7.0], [0.42, 4.34, 7.69], [2.85, 0.48, 7.85], [1.84, 2.91, 9.18], [4.28, 1.94, 9.19], [1.95, 0.43, 10.06], [4.15, 4.15, 10.2], [0.55, 1.79, 11.42], [2.77, 2.77, 11.57], [0.41, 4.29, 12.39], [2.92, 0.56, 12.54], [1.79, 2.92, 13.76], [4.29, 1.94, 13.92], [1.94, 0.41, 14.74], [4.14, 4.14, 14.89], [0.56, 1.79, 16.12], [2.76, 2.76, 16.27], [0.41, 4.29, 17.09], [2.92, 0.56, 17.24], [1.79, 2.92, 18.47], [4.29, 1.94, 18.62], [1.94, 0.41, 19.44], [4.14, 4.14, 19.6], [0.56, 1.79, 20.82], [2.76, 2.76, 20.97], [0.41, 4.29, 21.79], [2.92, 0.56, 21.95], [1.79, 2.92, 23.17], [4.29, 1.94, 23.32], [1.93, 0.42, 24.16], [4.15, 4.14, 24.28], [0.53, 1.8, 25.5], [2.75, 2.8, 25.64], [0.47, 4.31, 26.55], [2.86, 0.58, 26.52], [1.88, 2.85, 27.83], [4.25, 2.1, 28.0], [1.68, 0.49, 28.64], [4.39, 4.57, 28.82], [0.49, 6.71, 6.97], [2.88, 7.5, 7.0], [0.42, 9.04, 7.69], [2.85, 5.18, 7.85], [1.84, 7.62, 9.18], [4.28, 6.64, 9.19], [1.95, 5.13, 10.06], [4.15, 8.85, 10.2], [0.55, 6.49, 11.42], [2.77, 7.47, 11.57], [0.41, 8.99, 12.39], [2.92, 5.27, 12.54], [1.79, 7.62, 13.76], [4.29, 6.64, 13.92], [1.94, 5.11, 14.74], [4.14, 8.84, 14.89], [0.56, 6.49, 16.12], [2.76, 7.46, 16.27], [0.41, 8.99, 17.09], [2.92, 5.27, 17.24], [1.79, 7.62, 18.47], [4.29, 6.64, 18.62], [1.94, 5.11, 19.44], [4.14, 8.84, 19.6], [0.56, 6.49, 20.82], [2.76, 7.46, 20.97], [0.41, 8.99, 21.79], [2.92, 5.27, 21.95], [1.79, 7.62, 23.17], [4.29, 6.64, 23.32], [1.93, 5.11, 24.16], [4.15, 8.83, 24.28], [0.55, 6.5, 25.5], [2.72, 7.52, 25.67], [0.39, 8.99, 26.5], [2.9, 5.31, 26.55], [1.74, 7.56, 27.86], [4.06, 6.85, 28.12], [1.87, 5.19, 28.75], [4.1, 9.21, 28.92], [5.19, 2.01, 6.97], [7.59, 2.8, 7.0], [5.12, 4.34, 7.69], [7.55, 0.48, 7.85], [6.54, 2.91, 9.18], [8.98, 1.94, 9.19], [6.65, 0.43, 10.06], [8.85, 4.15, 10.2], [5.25, 1.79, 11.42], [7.47, 2.77, 11.57], [5.11, 4.29, 12.39], [7.62, 0.56, 12.54], [6.49, 2.92, 13.76], [8.99, 1.94, 13.92], [6.64, 0.41, 14.74], [8.84, 4.14, 14.89], [5.27, 1.79, 16.12], [7.46, 2.76, 16.27], [5.11, 4.29, 17.09], [7.62, 0.56, 17.24], [6.49, 2.92, 18.47], [8.99, 1.94, 18.62], [6.64, 0.41, 19.44], [8.84, 4.14, 19.6], [5.27, 1.79, 20.82], [7.46, 2.76, 20.97], [5.11, 4.29, 21.79], [7.62, 0.56, 21.95], [6.49, 2.92, 23.17], [8.99, 1.94, 23.32], [6.63, 0.41, 24.15], [8.84, 4.14, 24.3], [5.24, 1.79, 25.5], [7.46, 2.76, 25.66], [5.15, 4.31, 26.53], [7.57, 0.51, 26.55], [6.54, 2.81, 27.85], [9.0, 1.9, 28.08], [6.46, 0.36, 28.65], [9.0, 4.2, 28.93], [5.19, 6.71, 6.97], [7.59, 7.5, 7.0], [5.12, 9.04, 7.69], [7.55, 5.18, 7.85], [6.54, 7.62, 9.18], [8.98, 6.64, 9.19], [6.65, 5.13, 10.06], [8.85, 8.85, 10.2], [5.25, 6.49, 11.42], [7.47, 7.47, 11.57], [5.11, 8.99, 12.39], [7.62, 5.27, 12.54], [6.49, 7.62, 13.76], [8.99, 6.64, 13.92], [6.64, 5.11, 14.74], [8.84, 8.84, 14.89], [5.27, 6.49, 16.12], [7.46, 7.46, 16.27], [5.11, 8.99, 17.09], [7.62, 5.27, 17.24], [6.49, 7.62, 18.47], [8.99, 6.64, 18.62], [6.64, 5.11, 19.44], [8.84, 8.84, 19.6], [5.27, 6.49, 20.82], [7.46, 7.46, 20.97], [5.11, 8.99, 21.79], [7.62, 5.27, 21.95], [6.49, 7.62, 23.17], [8.99, 6.64, 23.32], [6.65, 5.11, 24.16], [8.84, 8.83, 24.28], [5.27, 6.49, 25.49], [7.44, 7.48, 25.71], [5.08, 8.99, 26.56], [7.64, 5.27, 26.61], [6.38, 7.44, 27.92], [8.95, 6.59, 28.22], [6.8, 5.0, 28.86], [8.74, 8.96, 28.94], [6.7, 1.94, 49.05], [5.76, 4.76, 49.16], [5.76, 4.76, 46.2], [6.7, 1.94, 46.16], [6.7, 1.94, 43.23], [5.75, 4.76, 43.23], [5.75, 4.76, 40.26], [6.7, 1.94, 40.26], [6.7, 1.94, 37.3], [5.75, 4.76, 37.3], [5.72, 4.74, 34.36], [6.7, 1.95, 34.3], [6.69, 2.0, 31.26], [5.55, 4.7, 31.33], [8.58, 5.7, 49.05], [7.64, 8.52, 49.16], [7.64, 8.52, 46.2], [8.58, 5.7, 46.16], [8.58, 5.7, 43.23], [7.64, 8.52, 43.23], [7.64, 8.52, 40.26], [8.58, 5.7, 40.26], [8.58, 5.7, 37.3], [7.64, 8.52, 37.3], [7.66, 8.55, 34.36], [8.53, 5.72, 34.37], [8.67, 5.83, 31.47], [7.8, 8.6, 31.38], [2.94, 3.82, 49.05], [2.0, 6.64, 49.16], [2.0, 6.64, 46.2], [2.93, 3.82, 46.16], [2.93, 3.82, 43.23], [1.99, 6.64, 43.23], [1.99, 6.64, 40.26], [2.93, 3.82, 40.26], [2.93, 3.82, 37.3], [1.99, 6.64, 37.3], [2.02, 6.61, 34.4], [2.93, 3.76, 34.34], [2.78, 3.73, 31.37], [2.04, 6.6, 31.58], [4.82, 7.58, 49.05], [3.88, 1.0, 49.16], [3.88, 1.0, 46.2], [4.82, 7.58, 46.16], [4.81, 7.58, 43.23], [3.87, 1.0, 43.23], [3.87, 1.0, 40.26], [4.81, 7.58, 40.26], [4.81, 7.58, 37.3], [3.87, 1.0, 37.3], [3.91, 0.96, 34.35], [4.87, 7.56, 34.34], [4.87, 7.5, 31.36], [3.94, 0.87, 31.38], [1.06, 0.06, 49.05], [0.12, 2.88, 49.16], [0.12, 2.88, 46.2], [1.05, 0.06, 46.16], [1.05, 0.06, 43.23], [0.11, 2.88, 43.23], [0.11, 2.88, 40.26], [1.05, 0.06, 40.26], [1.05, 0.06, 37.3], [0.11, 2.88, 37.3], [0.09, 2.91, 34.33], [1.07, 0.09, 34.4], [1.18, -0.04, 31.54], [9.4, 3.01, 31.33]], "largest_force_eV_per_A": 0.049}, "notes_on_the_results": {"warnings": ["Alone, the slab of RuSi has states deep in its gap, as a face that isn't fully reconstructed does. Its bare levels, the dipole and the work may therefore be far from a real surface's, and so may the line-up where the crystals hardly bond.", "The joined cell has next to no gap in r²SCAN, so the offsets depend on how the states there are filled."]}, "run_times": ["structure search with the learned potential PET-MAD and D3 (230 atoms): 286 s on 16 vCPUs (Intel Xeon).", "r²SCAN+rVV10 potentials and edges of a bulk crystal in our DFT code, 2 runs (2 to 8 atoms): 6 to 9 s each on 16 vCPUs (AMD EPYC).", "HSE06 band edges of a bulk crystal in our DFT code, 2 runs (2 to 8 atoms): 5 to 9 s each on 16 vCPUs (AMD EPYC).", "r²SCAN+rVV10 relaxation of a slab in our DFT code, 3 runs (70 to 230 atoms): 48 to 1,572 s each on 16 vCPUs (AMD EPYC, Intel Xeon).", "r²SCAN+rVV10 single point of a slab in our DFT code, 3 runs (70 to 230 atoms): 37 to 345 s each on 16 vCPUs (AMD EPYC, Intel Xeon)."]}